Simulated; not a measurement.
{"reaction": "Ru(tmm)(CO)2 + Si(OH)3(Si(OH)3) → Ru(Si(OH)3)2(tmm)(CO)2", "site": "Si(OH)3(Si(OH)3) stands for an oxygen vacancy, which is an Si–Si bond. The surface is silica.", "fragment": "Ru(tmm)(CO)2 is a fragment of the precursor Ru(tmm)(CO)3, and the cost of making it is left out.", "what": "Oxidative addition. It breaks Si–Si, and makes Ru–Si and Ru–Si.", "abbreviations": {"tmm": "trimethylenemethane, C4H6"}, "about": "In area-selective deposition, unwanted growth often starts at a few sites or flaws of the surface that should stay bare. This is one first reaction at such a site, of a precursor, a fragment of one, an inhibitor, a co-reactant or a by-product. The second reactant is a small molecule that stands for one site of a surface, and its other groups only cap the bonds that would go on into the solid. It's free in the gas, so it lacks the solid's stiffness, crowding and neighbouring sites, and a cap that bends round and binds can set a value or a trend. Each molecule is taken as a monomer, though some dimerise, as many of Al's do. The entropies and rates are those of two free molecules, so they don't give a chance of sticking to a surface. The reaction was listed by rule, so the same pair may react faster in another way, and its molecules may never have been made. A complex may be held by a cap, and needn't be the lowest. Formulas show which atoms were joined at the start, and no multiple bonds.", "method": {"program": "PySCF 2.15.1, in Gaussian basis sets with density fitting. Elements beyond Kr have scalar-relativistic core potentials, and lighter ones no relativity.", "search": "The learned potential OrbMol-v2 searched each molecule's shapes, conformers and spins. It sought the path from random guesses with the bonds half made, and by drawing the free molecules together, and followed each saddle down on both sides. Isomers of one complex are taken to interconvert freely.", "structures": "The lowest few forms of each molecule and the lowest path's saddles were relaxed in ωB97X-D3(BJ), in def2-TZVP with def2-SVP on C and H. So were that path's intermediates, and the reactants' complex and the deepest one where the potential binds them by over 34 kJ/mol, in one whole spin. That functional also gave the harmonic vibrations (by finite differences), the dipoles, the Mayer bond orders and the Hirshfeld charges, whose free atoms are spherical, spin-restricted Hartree–Fock ones.", "energies": "Single points on those structures in def2-TZVPD, with no counterpoise correction. ωB97M-V is the main method, and each molecule has the spin that is lowest in it. Open shells are unrestricted, and so is a singlet saddle, pair's complex or molecule with a partly filled d shell, where ωB97X-D3(BJ) finds that lower. Those states were tested for stability only in that functional, from which the others start. The d⁰ molecules of Cr, Ru and Os were tested too, unless a doubt says otherwise, but are taken as open shells only where all four functionals prefer that by 8 kJ/mol or more, since exact exchange favours it. Other singlet molecules are restricted and untested. r²SCAN has no exact exchange, and usually puts barriers too low. Spin–orbit coupling is left out, but for the levels of free O, OH and halogen atoms, which are from separate first-order PBE0 runs in our DFT code.", "thermal_terms": "Ideal gases at 1 bar, of rigid rotors with unscaled harmonic vibrations, each in one conformer. The entropy of modes under about 100 cm⁻¹ is damped by Grimme's formula. All the methods share these terms.", "rates": "Transition-state theory from the free reactants over each saddle, with Eckart's tunnelling. That is in series with their meeting, as hard spheres 5 Å across, and with the products' parting, by detailed balance with such a meeting (or for a single product, with its falling apart at kT/h). They're forward rates, in the limit of high pressure, with any complex in a steady state. An error of 10 kJ/mol changes one eightfold at 300 °C. The shared entropies' error can be tenfold too, and isn't in the spread."}, "known_errors": ["Against measurements on small molecules, ωB97M-V missed three of our five marks. Its reaction enthalpies are off by 7 kJ/mol on average (8%) in 27 cases with no transition metal, which passed, and by 20 (24%) in 14 with one, which missed. Its 16 rates of abstraction are off threefold on average, which passed. Its 12 other rates are off twentyfold, and their changes between like cases by 106%, which missed. The worst are its only two of transition metals: Ti(NMe2)4 with NH3 is ten million times too slow, for no known reason, and Fe(CO)4 with H2, which changes spin, 20,000 times too fast. Its 20 activation energies are off by 7 kJ/mol (42%), which missed. In that order CCSD(T), which lacks that Ti case, is off by 6%, 16%, elevenfold, eightfold and 21%. Four more cases have no calculated rate. Nearly all the rates are of silanes and germanes, and none is of Mo, W, Ru, Rh or Ir, nor of an exchange between centres, a silylation, an addition to an oxo or a transfer of O.", "In 47 random cases with a rate, most of them small, a separate search from other random starts gave one over ten times higher in 1 (2%), by 300,000 times, and over ten times lower in 2.", "DFT refines only the potential's lowest saddle for a stage, unless that fails. ", "No site's model was checked against a measurement on a surface. So a small difference between two sites may be chance."], "molecules": {"Ru(tmm)(CO)2": {"spin": "singlet", "charges_e": ["Ru +0.34"], "dipole_D": 1.52, "symmetry_number": 1}, "Si(OH)3(Si(OH)3)": {"spin": "singlet", "reacting_bonds": ["Si–Si 2.32 Å, order 0.88"], "charges_e": ["Si +0.42"], "dipole_D": 0.12, "symmetry_number": 2}, "Ru(Si(OH)3)2(tmm)(CO)2": {"spin": "singlet", "reacting_bonds": ["Ru–Si 2.41 Å, order 0.73"], "charges_e": ["Ru +0.26"], "dipole_D": 2.01, "symmetry_number": 1}}, "the_parted_bond_in_the_product": "Si–Si 2.92 Å, order 0.20", "reaction_enthalpy_at_298_K_kJ_mol": {"ωB97M-V": -189.1, "PW6B95-D3(BJ)": -166.7, "PBE0-D3(BJ)": -176.4, "r²SCAN-D4": -172.2, "range": "22.4 kJ/mol, 13% of their mean size", "signs": "agree"}, "of_which_zero_point_kJ_mol": 13.7, "reaction_entropy_at_298_K_J_mol_K": -225.6, "ωB97M-V_reaction_free_energy_at_1_bar_kJ_mol": {"100 °C": -104.8, "200 °C": -82.3, "300 °C": -59.8, "400 °C": -37.5}, "paths": [{"whole_spin": "singlet", "tries": 560, "path": "The lowest found. A lower one may exist.", "stages": [{"saddle_between": "the reactants' complex and the product, by descents in DFT", "imaginary_mode_cm-1": "55i", "enthalpy_over_the_free_reactants_at_298_K_kJ_mol": {"signs": "agree"}, "of_which_zero_point_kJ_mol": 4.8, "entropy_at_298_K_J_mol_K": -206.4, "parting": ["Si–Si 2.35 Å, order 0.84"], "forming": ["Ru–Si 3.39 Å, order 0.05", "Ru–Si 3.34 Å, order 0.05"], "charge_on_the_first_reactants_atoms_e": 0.07, "structure_Å": "Ru 0.00 0.00 0.00; C 0.06 0.86 -1.92; H -0.89 0.84 -2.46; H 0.94 0.59 -2.52; C 0.22 1.84 -0.86; C -0.96 2.00 -0.07; H -0.88 2.58 0.86; H -1.92 2.07 -0.59; C 1.45 1.69 -0.15; H 1.59 2.29 0.76; H 2.36 1.50 -0.73; C 1.23 -1.43 -0.32; O 1.97 -2.25 -0.61; C -1.54 -1.07 -0.35; O -2.45 -1.68 -0.69; O 1.01 -0.02 4.83; H 0.23 -0.20 5.37; Si 0.69 0.43 3.29; O 0.47 2.06 3.16; H 1.08 2.62 3.65; O 2.01 -0.07 2.46; H 2.09 0.30 1.57; Si -1.45 -0.48 2.97; O -1.27 -2.02 2.43; H -2.00 -2.64 2.58; O -1.99 -0.55 4.54; H -2.70 0.07 4.74; O -2.59 0.41 2.20; H -2.30 0.82 1.38"}], "lowest_complexes_found": [{"what": "the reactants' complex", "enthalpy_over_the_free_reactants_at_298_K_kJ_mol": {"ωB97M-V": -92.4, "PW6B95-D3(BJ)": -85.4, "PBE0-D3(BJ)": -87.5, "r²SCAN-D4": -93.4, "range": "8.0 kJ/mol, 9% of their mean size", "signs": "agree"}, "entropy_at_298_K_J_mol_K": -199.1, "parting": ["Si–Si 2.32 Å, order 0.88"], "forming": ["Ru–Si 3.30 Å, order 0.03", "Ru–Si 4.06 Å, order 0.00"], "other_bonds_between_the_two": ["Ru–O 2.25 Å, order 0.25"], "charge_on_the_first_reactants_atoms_e": -0.04}]}], "rates": {"°C": [100, 200, 300, 400], "log10_rate_constant_cm3_per_molecule_and_s": {"ωB97M-V": [-13.2, -14.0, -14.5, -14.8], "PW6B95-D3(BJ)": [-12.9, -13.8, -14.3, -14.6], "PBE0-D3(BJ)": [-13.5, -14.2, -14.7, -15.0], "r²SCAN-D4": [-13.0, -13.8, -14.3, -14.7], "range": [0.6, 0.4, 0.4, 0.4]}, "ωB97M-V_log10_chance_per_collision": [-3.6, -4.4, -4.9, -5.3], "ωB97M-V_limited_at_300_°C_by": "a saddle", "ωB97M-V_tunnelling_factor_at_the_highest_saddle": [1.0, 1.0, 1.0, 1.0]}, "doubts": ["Some of these results are doubtful; see the notes after them."], "notes_on_the_results": {"doubts": ["Its highest saddle lies below the free reactants in electronic energy, where transition-state theory overstates the rate. No barrier was sought on the way into the complex before it."]}, "run_times": ["search over shapes, conformers and spins, with the learned potential OrbMol-v2, 2 runs (14 to 15 atoms): 56 to 71 s each on 4 vCPUs (AMD EPYC).", "ωB97X-D3(BJ) relaxations and vibrations, and single points in four functionals, in PySCF, 2 runs (14 to 15 atoms): 511 to 1,134 s each on 8 vCPUs (AMD EPYC).", "search over shapes, conformers and spins, with the learned potential OrbMol-v2 (29 atoms): 180 s on 16 vCPUs (Intel Xeon).", "ωB97X-D3(BJ) relaxations and vibrations, and single points in four functionals, in PySCF (29 atoms): 8,203 s on 32 vCPUs (AMD EPYC).", "search for a reaction's path, with the learned potential OrbMol-v2, 2 runs (29 atoms): 3,528 to 4,488 s each on 16 vCPUs (AMD EPYC).", "ωB97X-D3(BJ) saddle search and vibrations, and single points in four functionals, in PySCF (29 atoms): 12,396 s on 32 vCPUs (AMD EPYC).", "ωB97X-D3(BJ) relaxation of a complex, its vibrations, and single points in four functionals, in PySCF (29 atoms): 8,941 s on 32 vCPUs (Intel Xeon)."]}